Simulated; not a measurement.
{"material": "Pm-3m TiRu(100) on I-42d MgSiAs₂(101)", "family": "metals on semiconductors and insulators", "design": {"substrate": "MgSiAs2", "film": "TiRu", "fit": 1}, "method": "One abrupt interface between two stoichiometric slabs in vacuum, at 0 K, with the film strained to the substrate. Indices are on the axes of each space group's standard setting. Each crystal was relaxed beforehand in r²SCAN+rVV10 in VASP. The learned potential PET-MAD ranked its faces and endings, and with D3 chose the arrangement, and but for magnetic metals and some other magnets set the film's thinning and inner displacements and each slab's far face, which DFT holds as they are. r²SCAN+rVV10 in our DFT code (PAW, 480 eV, dipole correction) relaxed up to 6 Å on each side of the interface, and the same atoms of each slab alone, for up to three pairs of endings. The values are those of the pair with the highest work of separation less the cost of its two cuts, which is the potential's less what the bare slabs gain in DFT. Band edges are those of the unstrained bulk crystals in HSE06, plus any spin–orbit shift from r²SCAN in VASP, lined up by the atoms' potentials in each slab's middle, and followed to the interface along any field there.", "check_against_measurements": {"summary": "The barriers were compared with published measurements on 249 pairs, whatever face was measured and with a pair's two barriers related by its measured gap, and were 0.45 eV off for electrons and 0.53 for holes (root mean square), with the largest misses on wide gaps. Their differences between two substrates under one metal beat predicting none, though for electrons only narrowly without the gaps of over 5 eV, but those between two metals on one substrate didn't: they were 0.44 eV off against 0.38, though 70% of those measured at 0.2 eV or more had the right sign. The works were compared with those of 62 pairs, mostly from liquid drops on ceramics or glass and then raised by 28% (the median by which the solid metals' calculated surface energies exceed their liquids' measured surface tensions), and were 0.76 J/m² too high on average, most of all on nitrides, SiC and diamond, and their differences were worse than predicting none (1.04 against 0.54 J/m²). The dipole is unchecked. Where two metals' barriers were calculated to differ by 0.65 eV or more, the measured difference was typically a third of that, so a ranking of metals is the calculation's, and may not hold in real contacts. The 25 electron barriers that were calculated at 0.6 eV or less, with 1.5 eV or more for holes, were 0.5 eV too low on average. About a fifth of the library was added after this comparison: most of its magnets, ordered alloys and semimetals, every crystal of over 24 atoms, and those with Pr, Nd or a noble gas. Eleven electron barriers with those metals, seven of them Cr's, were then 0.77 eV off, or 0.43 without Cr on BN, which was 2.2 eV too low. Three more were stopped unfinished.", "properties": {"electron barrier": {"bar": "missed, with an error in a change of substrate of 0.63 eV, against a bar of 0.40 and 1.31 for predicting no change", "least_change_taken_as_resolved": "0.65 eV"}, "hole barrier": {"bar": "missed, with an error in a change of substrate of 0.80 eV, against a bar of 0.40 and 1.71 for predicting no change", "least_change_taken_as_resolved": "0.8 eV"}}, "failed": {"a barrier's change between two metals on one substrate": "an error of 0.44 eV, against a bar of 0.40 and 0.38 for predicting no change", "work of separation": "an error in a change of 1.04 J/m², against a bar of 0.45 and 0.54 for predicting no change"}}, "known_limit": "Against measurements of liquid metals on crystals with a gap, this method's works of separation did worse than predicting no change. They are those of ideal, clean faces, and can be many times the measured ones, above all on diamond, SiC and nitrides. Our DFT code often warns that a k-mesh, which is shifted off Γ, lacks the crystal's symmetry. For 107 bulk crystals with that warning, the HSE06 gaps were within 0.1 eV of VASP's. Its effect on the slabs is untested.", "warnings": ["Nothing tests how far the two crystals would react in time, or whether this interface could be grown. Other faces, endings or oxygen contents can give very different values."], "caution": "Some of these results are doubtful; see the notes after them.", "substrate": {"formula": "MgSiAs2", "space_group": "I-42d", "lattice_lengths_A": [5.901, 5.901, 10.67], "face": "(101)", "cells_in_the_ending": 2, "outer_planes_before_relaxing": "As, Mg₂ at 0.6 Å, As₂ at 1.5 Å, Si₂ at 1.9 Å", "on_the_relaxed_bare_face": "each element's outermost atom lies at a depth of 0.0 Å for As, 0.7 Å for Mg and 1.6 Å for Si", "hse06_gap_eV": 1.76, "r2scan_rvv10_gap_without_spin_orbit_coupling_eV": 1.47, "spin_orbit_coupling_included": true, "bare_ionisation_energy_eV": 4.95, "bare_electron_affinity_eV": 3.19}, "film": {"formula": "TiRu", "space_group": "Pm-3m", "lattice_lengths_A": [3.064, 3.064, 3.064], "face": "(100)", "cells_in_the_ending": 1, "outer_planes_before_relaxing": "Ru, Ti at 1.5 Å", "on_the_relaxed_bare_face": "each element's outermost atom lies at a depth of 0.0 Å for Ru and 1.3 Å for Ti", "note": "The lattice lengths are the unstrained crystal's, and the bare levels the strained film's.", "bare_work_function_eV": 3.94}, "fit": "8 cells of TiRu(100) on 2 of MgSiAs₂(101), with [010] along [010], in 71.9 Å² and 144 atoms; the film is strained by −0.5% and −3.7% in the plane and +0.9% along its normal", "values": {"electron_barrier_eV": 0.83, "hole_barrier_eV": 0.93, "work_of_separation_J_per_m2": 3.29, "shortest_distance_across_A": 2.37, "interface_dipole_eV": -0.08}, "standard_errors": {}, "definitions": {"electron_barrier_eV": "The substrate's conduction edge less the Fermi level.", "hole_barrier_eV": "The Fermi level less the substrate's valence edge.", "work_of_separation_J_per_m2": "The energy to part the interface into two relaxed slabs, with the film still strained.", "shortest_distance_across_A": "The shortest distance between an atom of the substrate and one of the film.", "interface_dipole_eV": "How far joining raises the film's levels against the substrate's, from where a common vacuum level puts them."}, "search": ["the learned potential PET-MAD, with D3's dispersion, relaxed 32 placings of 4 pairs of endings, and has a work of separation of 3.60 J/m² for this one", "MgSiAs₂(101) is made neutral by a partly filled outer plane, and ends, before relaxing and in 2 cells of its face, in As, Mg₂ at 0.6 Å, As₂ at 1.5 Å, Si₂ at 1.9 Å", "TiRu ends, before relaxing and in one cell of its face, in Ru, Ti at 1.5 Å"], "other_endings": ["in the same DFT with MgSiAs₂ ending in Mg, As at 0.6 Å, Mg at 1.3 Å, As₂ at 2.1 Å, which ranks 0.19 J/m² behind: electron barrier 1.08 eV, hole barrier 0.68 eV, dipole −0.63 eV and work of separation 3.01 J/m², with a bare ionisation energy of 5.25 eV for MgSiAs₂ and Ru–Si nearest across (its joined cell's furthest atom, of Si, moved 2.17 Å; less sure, for a rearranged joined cell and the start of a reaction or of mixing)", "in the same DFT with TiRu ending in Ti, Ru at 1.5 Å, which ranks 0.47 J/m² behind: electron barrier 0.48 eV, hole barrier 1.27 eV, dipole +0.54 eV and work of separation 2.82 J/m², with a bare work function of 4.22 eV for TiRu and Ti–As nearest across (its joined cell's furthest atom, of Mg, moved 2.62 Å; less sure, for a rearranged joined cell and the start of a reaction or of mixing)"], "bonding": "shortest distance across 2.37 Å (Ru–Si, the film's atom first); contacts within 1.17 times their covalent radii and 0.7 Å of both atoms' shortest: Ru–Si 8.3 per nm² at 2.37–2.70 Å, Ru–As 16.7 per nm² at 2.43–2.81 Å, Ru–Mg 11.1 per nm² at 2.62–2.95 Å, Ti–Si 1.4 per nm² at 2.74 Å, Ti–As 2.8 per nm² at 2.89–3.02 Å, Ti–Mg 2.8 per nm² at 3.15–3.25 Å", "structure": {"cell_A": [[5.901, 0.0, 0.0], [0.0, 12.193, 0.0], [0.0, 0.0, 50.4]], "symbols": "As Mg Mg As As Si Si As As Si Si As As Mg Mg As As Mg Mg As As Si Si As As Si Si As As Mg Mg As As Mg Mg As As Si Si As As Si Si As As Mg Mg As As Mg Mg As As Si Si As As Si Si As As Mg Mg As As Mg Mg As As Si Si As As Si Si As As Mg Mg As Ti Ru Ti Ru Ti Ru Ti Ru Ti Ru Ti Ru Ti Ru Ti Ru Ti Ru Ti Ru Ti Ru Ti Ru Ti Ru Ti Ru Ti Ru Ti Ru Ti Ru Ti Ru Ti Ru Ti Ru Ti Ru Ti Ru Ti Ru Ti Ru Ti Ru Ti Ru Ti Ru Ti Ru Ti Ru Ti Ru Ti Ru Ti Ru", "substrate_atoms": 80, "positions_from_the_learned_potential_A": [[3.88, 5.14, 6.91], [3.27, 7.62, 7.73], [0.9, 1.24, 8.0], [4.47, 9.98, 7.91], [1.82, 3.89, 8.04], [2.84, 11.67, 8.5], [5.69, 5.37, 8.56], [1.03, 7.4, 9.05], [4.35, 1.26, 9.22], [5.78, 9.34, 9.81], [3.11, 3.17, 9.95], [1.51, 10.97, 10.38], [4.46, 4.98, 10.51], [0.03, 0.72, 11.26], [2.78, 6.97, 11.12], [4.62, 8.75, 11.82], [1.72, 2.64, 11.81], [2.95, 10.63, 12.5], [0.0, 4.53, 12.5], [4.43, 0.42, 13.33], [1.48, 6.52, 13.33], [2.95, 2.2, 13.79], [0.0, 8.29, 13.79], [1.26, 10.17, 14.44], [4.21, 4.08, 14.44], [0.0, 12.06, 15.08], [2.95, 5.96, 15.08], [1.48, 1.64, 15.54], [4.43, 7.74, 15.54], [0.0, 3.63, 16.38], [2.95, 9.72, 16.38], [4.64, 11.6, 17.02], [1.69, 5.51, 17.02], [2.95, 1.29, 17.67], [0.0, 7.39, 17.67], [4.43, 3.28, 18.5], [1.48, 9.37, 18.5], [2.95, 5.05, 18.96], [0.0, 11.15, 18.96], [1.26, 0.84, 19.6], [4.21, 6.93, 19.6], [0.0, 2.72, 20.25], [2.95, 8.82, 20.25], [1.48, 4.5, 20.71], [4.43, 10.59, 20.71], [0.0, 6.48, 21.54], [2.95, 0.38, 21.54], [4.64, 2.27, 22.18], [1.69, 8.36, 22.18], [2.95, 4.15, 22.83], [0.0, 10.24, 22.83], [4.43, 6.13, 23.66], [1.48, 0.03, 23.66], [2.95, 7.91, 24.12], [0.0, 1.81, 24.12], [1.26, 3.69, 24.77], [4.21, 9.79, 24.77], [0.0, 5.57, 25.41], [2.95, 11.67, 25.41], [1.48, 7.35, 25.87], [4.43, 1.26, 25.87], [0.0, 9.34, 26.7], [2.95, 3.24, 26.7], [4.65, 5.16, 27.4], [1.7, 11.26, 27.34], [2.94, 7.02, 28.01], [0.07, 1.03, 27.91], [4.5, 8.95, 28.85], [1.64, 2.85, 28.86], [3.08, 10.75, 29.17], [0.34, 4.74, 29.09], [1.19, 6.85, 30.06], [4.33, 0.33, 29.96], [5.87, 8.8, 30.9], [3.14, 1.46, 31.62], [1.45, 10.7, 30.85], [3.19, 4.54, 31.29], [0.43, 1.58, 30.99], [3.35, 7.76, 31.1], [0.07, 4.46, 31.46], [3.14, 4.53, 43.49], [4.62, 3.0, 42.02], [3.14, 4.53, 40.44], [4.62, 3.0, 38.9], [3.14, 4.53, 37.35], [4.62, 3.0, 35.84], [3.13, 4.54, 34.27], [4.57, 3.0, 32.8], [3.14, 1.48, 43.49], [4.62, 12.14, 42.02], [3.14, 1.48, 40.44], [4.62, 12.14, 38.9], [3.14, 1.47, 37.36], [4.63, 12.14, 35.84], [3.15, 1.44, 34.32], [4.64, 12.17, 32.77], [3.14, 10.62, 43.49], [4.62, 9.09, 42.02], [3.14, 10.62, 40.44], [4.62, 9.1, 38.9], [3.14, 10.62, 37.34], [4.61, 9.1, 35.87], [3.16, 10.64, 34.18], [4.68, 9.05, 32.92], [3.14, 7.58, 43.49], [4.62, 6.05, 42.02], [3.14, 7.57, 40.44], [4.62, 6.05, 38.9], [3.14, 7.58, 37.34], [4.61, 6.06, 35.84], [3.14, 7.6, 34.21], [4.6, 5.95, 32.84], [0.19, 4.53, 43.49], [1.67, 3.0, 42.02], [0.19, 4.53, 40.44], [1.67, 3.0, 38.9], [0.19, 4.53, 37.36], [1.66, 3.0, 35.85], [0.19, 4.54, 34.32], [1.7, 3.06, 32.81], [0.19, 1.48, 43.49], [1.67, 12.14, 42.02], [0.19, 1.48, 40.44], [1.67, 12.14, 38.9], [0.19, 1.47, 37.35], [1.67, 12.14, 35.84], [0.19, 1.44, 34.22], [1.68, 12.17, 32.8], [0.19, 10.62, 43.49], [1.67, 9.09, 42.02], [0.19, 10.62, 40.44], [1.67, 9.1, 38.9], [0.19, 10.61, 37.35], [1.67, 9.09, 35.83], [0.19, 10.6, 34.23], [1.67, 9.14, 32.79], [0.19, 7.58, 43.49], [1.67, 6.05, 42.02], [0.19, 7.57, 40.44], [1.67, 6.05, 38.9], [0.19, 7.58, 37.34], [1.67, 6.05, 35.8], [0.19, 7.58, 34.19], [1.63, 6.03, 32.61]], "relaxed_positions_A": [[3.88, 5.14, 6.91], [3.27, 7.62, 7.73], [0.9, 1.24, 8.0], [4.47, 9.98, 7.91], [1.82, 3.89, 8.04], [2.84, 11.67, 8.5], [5.69, 5.37, 8.56], [1.03, 7.4, 9.05], [4.35, 1.26, 9.22], [5.78, 9.34, 9.81], [3.11, 3.17, 9.95], [1.51, 10.97, 10.38], [4.46, 4.98, 10.51], [0.03, 0.72, 11.26], [2.78, 6.97, 11.12], [4.62, 8.75, 11.82], [1.72, 2.64, 11.81], [2.95, 10.63, 12.5], [0.0, 4.53, 12.5], [4.43, 0.42, 13.33], [1.48, 6.52, 13.33], [2.95, 2.2, 13.79], [0.0, 8.29, 13.79], [1.26, 10.17, 14.44], [4.21, 4.08, 14.44], [0.0, 12.06, 15.08], [2.95, 5.96, 15.08], [1.48, 1.64, 15.54], [4.43, 7.74, 15.54], [0.0, 3.63, 16.38], [2.95, 9.72, 16.38], [4.64, 11.6, 17.02], [1.69, 5.51, 17.02], [2.95, 1.29, 17.67], [0.0, 7.39, 17.67], [4.43, 3.28, 18.5], [1.48, 9.37, 18.5], [2.95, 5.05, 18.96], [0.0, 11.15, 18.96], [1.26, 0.84, 19.6], [4.21, 6.93, 19.6], [0.0, 2.72, 20.25], [2.95, 8.82, 20.25], [1.48, 4.5, 20.71], [4.43, 10.59, 20.71], [0.0, 6.48, 21.54], [2.95, 0.38, 21.54], [4.64, 2.27, 22.18], [1.69, 8.36, 22.18], [2.95, 4.15, 22.83], [0.0, 10.24, 22.83], [4.43, 6.13, 23.66], [1.48, 0.03, 23.66], [2.95, 7.91, 24.12], [0.0, 1.81, 24.12], [1.26, 3.69, 24.77], [4.21, 9.79, 24.77], [0.0, 5.57, 25.41], [2.95, 11.67, 25.41], [1.48, 7.35, 25.87], [4.43, 1.26, 25.87], [0.0, 9.34, 26.7], [2.95, 3.24, 26.7], [4.66, 5.14, 27.4], [1.69, 11.27, 27.34], [2.93, 6.97, 28.01], [0.07, 1.07, 27.94], [4.5, 8.9, 28.81], [1.7, 2.87, 28.89], [3.09, 10.71, 29.13], [0.35, 4.75, 29.09], [1.19, 6.85, 30.07], [4.35, 0.25, 30.03], [5.84, 8.83, 30.85], [3.12, 1.49, 31.59], [1.52, 10.6, 30.87], [3.21, 4.58, 31.28], [0.4, 1.6, 31.02], [3.35, 7.73, 31.12], [0.06, 4.46, 31.47], [3.12, 4.53, 43.55], [4.6, 3.0, 42.08], [3.12, 4.53, 40.5], [4.6, 3.0, 38.97], [3.12, 4.52, 37.4], [4.6, 3.0, 35.89], [3.1, 4.55, 34.3], [4.54, 3.02, 32.81], [3.12, 1.48, 43.55], [4.6, 12.14, 42.08], [3.12, 1.48, 40.5], [4.6, 12.15, 38.97], [3.12, 1.48, 37.41], [4.61, 12.14, 35.89], [3.14, 1.44, 34.33], [4.63, 12.15, 32.82], [3.12, 10.62, 43.55], [4.6, 9.09, 42.08], [3.12, 10.62, 40.5], [4.6, 9.1, 38.97], [3.13, 10.62, 37.39], [4.59, 9.1, 35.92], [3.16, 10.63, 34.25], [4.71, 9.06, 32.92], [3.12, 7.58, 43.55], [4.6, 6.05, 42.08], [3.12, 7.57, 40.5], [4.6, 6.05, 38.97], [3.12, 7.57, 37.4], [4.6, 6.06, 35.9], [3.12, 7.6, 34.26], [4.59, 5.96, 32.87], [0.17, 4.53, 43.55], [1.65, 3.0, 42.08], [0.17, 4.53, 40.5], [1.65, 3.0, 38.97], [0.17, 4.53, 37.41], [1.64, 3.0, 35.9], [0.18, 4.54, 34.35], [1.67, 3.05, 32.83], [0.17, 1.48, 43.55], [1.65, 12.14, 42.08], [0.17, 1.48, 40.5], [1.65, 12.15, 38.97], [0.18, 1.48, 37.39], [1.65, 12.15, 35.89], [0.18, 1.44, 34.26], [1.68, 12.12, 32.82], [0.17, 10.62, 43.55], [1.65, 9.09, 42.08], [0.17, 10.62, 40.5], [1.65, 9.1, 38.97], [0.18, 10.62, 37.41], [1.65, 9.09, 35.9], [0.18, 10.6, 34.3], [1.7, 9.15, 32.88], [0.17, 7.58, 43.55], [1.65, 6.05, 42.08], [0.17, 7.57, 40.5], [1.65, 6.05, 38.97], [0.17, 7.57, 37.39], [1.65, 6.05, 35.88], [0.17, 7.58, 34.25], [1.62, 6.03, 32.68]], "largest_force_eV_per_A": 0.024}, "notes_on_the_results": {"warnings": ["MgSiAs₂'s bare levels, and so the dipole, are those of its partly filled plane, and may be far from a real surface's. So may the line-up, where the crystals hardly bond.", "The joined cell has rearranged, moving an atom of As in MgSiAs₂ by 3.2 Å, and another search could end elsewhere.", "The crystals have begun to react or mix, and the values include that. These atoms have lost at least half of their shortest bonds to their own crystal, and are bonded to the other: 1 Si of MgSiAs₂ (from As to Ru) and 1 As of MgSiAs₂ (from Si to Ru)."]}, "run_times": ["structure search with the learned potential PET-MAD and D3 (144 atoms): 391 s on 16 vCPUs (AMD EPYC).", "r²SCAN+rVV10 potentials and edges of a bulk crystal in our DFT code (8 atoms): 14 s on 16 vCPUs (Intel Xeon).", "HSE06 band edges of a bulk crystal in our DFT code (8 atoms): 16 s on 16 vCPUs (AMD EPYC).", "r²SCAN+rVV10 relaxation of a slab in our DFT code, 7 runs (64 to 144 atoms): 57 to 4,207 s each on 16 vCPUs (AMD EPYC, Intel Xeon).", "r²SCAN+rVV10 single point of a slab in our DFT code, 3 runs (144 atoms): 303 to 378 s each on 60 vCPUs (AMD EPYC, Intel Xeon).", "r²SCAN+rVV10 single point of a slab in our DFT code, 4 runs (64 to 80 atoms): 37 to 157 s each on 16 vCPUs (AMD EPYC)."]}